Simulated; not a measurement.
{"material": "Pm-3m ScPt(110) on R-3m CuInO₂(01-12)", "family": "metals on semiconductors and insulators", "design": {"substrate": "CuInO2", "film": "ScPt", "fit": 1}, "method": "One abrupt interface between two stoichiometric slabs in vacuum, at 0 K, with the film strained to the substrate. Indices are on the axes of each space group's standard setting. Each crystal was relaxed beforehand in r²SCAN+rVV10 in VASP. The learned potential PET-MAD ranked its faces and endings, and with D3 chose the arrangement, and but for magnetic metals and some other magnets set the film's thinning and inner displacements and each slab's far face, which DFT holds as they are. r²SCAN+rVV10 in our DFT code (PAW, 480 eV, dipole correction) relaxed up to 6 Å on each side of the interface, and the same atoms of each slab alone, for up to three pairs of endings. The values are those of the pair with the highest work of separation less the cost of its two cuts, which is the potential's less what the bare slabs gain in DFT. Band edges are those of the unstrained bulk crystals in HSE06, plus any spin–orbit shift from r²SCAN in VASP, lined up by the atoms' potentials in each slab's middle, and followed to the interface along any field there.", "check_against_measurements": {"summary": "The barriers were compared with published measurements on 249 pairs, whatever face was measured and with a pair's two barriers related by its measured gap, and were 0.45 eV off for electrons and 0.53 for holes (root mean square), with the largest misses on wide gaps. Their differences between two substrates under one metal beat predicting none, though for electrons only narrowly without the gaps of over 5 eV, but those between two metals on one substrate didn't: they were 0.44 eV off against 0.38, though 70% of those measured at 0.2 eV or more had the right sign. The works were compared with those of 62 pairs, mostly from liquid drops on ceramics or glass and then raised by 28% (the median by which the solid metals' calculated surface energies exceed their liquids' measured surface tensions), and were 0.76 J/m² too high on average, most of all on nitrides, SiC and diamond, and their differences were worse than predicting none (1.04 against 0.54 J/m²). The dipole is unchecked. Where two metals' barriers were calculated to differ by 0.65 eV or more, the measured difference was typically a third of that, so a ranking of metals is the calculation's, and may not hold in real contacts. The 25 electron barriers that were calculated at 0.6 eV or less, with 1.5 eV or more for holes, were 0.5 eV too low on average. About a fifth of the library was added after this comparison: most of its magnets, ordered alloys and semimetals, every crystal of over 24 atoms, and those with Pr, Nd or a noble gas. Eleven electron barriers with those metals, seven of them Cr's, were then 0.77 eV off, or 0.43 without Cr on BN, which was 2.2 eV too low. Three more were stopped unfinished.", "properties": {"electron barrier": {"bar": "missed, with an error in a change of substrate of 0.63 eV, against a bar of 0.40 and 1.31 for predicting no change", "least_change_taken_as_resolved": "0.65 eV"}, "hole barrier": {"bar": "missed, with an error in a change of substrate of 0.80 eV, against a bar of 0.40 and 1.71 for predicting no change", "least_change_taken_as_resolved": "0.8 eV"}}, "failed": {"a barrier's change between two metals on one substrate": "an error of 0.44 eV, against a bar of 0.40 and 0.38 for predicting no change", "work of separation": "an error in a change of 1.04 J/m², against a bar of 0.45 and 0.54 for predicting no change"}}, "known_limit": "Against measurements of liquid metals on crystals with a gap, this method's works of separation did worse than predicting no change. They are those of ideal, clean faces, and can be many times the measured ones, above all on diamond, SiC and nitrides. Our DFT code often warns that a k-mesh, which is shifted off Γ, lacks the crystal's symmetry. For 107 bulk crystals with that warning, the HSE06 gaps were within 0.1 eV of VASP's. Its effect on the slabs is untested.", "warnings": ["Nothing tests how far the two crystals would react in time, or whether this interface could be grown. Other faces, endings or oxygen contents can give very different values."], "caution": "Some of these results are doubtful; see the notes after them.", "substrate": {"formula": "CuInO2", "space_group": "R-3m", "lattice_lengths_A": [3.299, 3.299, 17.358], "face": "(01-12)", "cells_in_the_ending": 1, "outer_planes_before_relaxing": "O, CuIn at 0.6 Å, O at 1.1 Å, O at 2.7 Å", "on_the_relaxed_bare_face": "each element's outermost atom lies at a depth of 0.0 Å for O, 0.6 Å for Cu and 0.6 Å for In", "hse06_gap_eV": 1.69, "r2scan_rvv10_gap_without_spin_orbit_coupling_eV": 0.66, "spin_orbit_coupling_included": true, "bare_ionisation_energy_eV": 5.67, "bare_electron_affinity_eV": 3.98}, "film": {"formula": "ScPt", "space_group": "Pm-3m", "lattice_lengths_A": [3.282, 3.282, 3.282], "face": "(110)", "cells_in_the_ending": 1, "outer_planes_before_relaxing": "ScPt, ScPt at 2.3 Å", "on_the_relaxed_bare_face": "each element's outermost atom lies at a depth of 0.0 Å for Sc and 0.3 Å for Pt", "note": "The lattice lengths are the unstrained crystal's, and the bare levels the strained film's.", "bare_work_function_eV": 3.68}, "fit": "4 cells of ScPt(110) on 3 of CuInO₂(01-12), with [001] along [2-1-10], in 60.3 Å² and 148 atoms; the film is strained by +0.5% and −1.6% in the plane and +0.5% along its normal", "values": {"electron_barrier_eV": 0.04, "hole_barrier_eV": 1.64, "work_of_separation_J_per_m2": 2.18, "shortest_distance_across_A": 1.97, "interface_dipole_eV": -0.35}, "standard_errors": {"electron_barrier_eV": 0.2, "hole_barrier_eV": 0.2, "interface_dipole_eV": 0.2}, "definitions": {"electron_barrier_eV": "The substrate's conduction edge less the Fermi level.", "hole_barrier_eV": "The Fermi level less the substrate's valence edge.", "work_of_separation_J_per_m2": "The energy to part the interface into two relaxed slabs, with the film still strained.", "shortest_distance_across_A": "The shortest distance between an atom of the substrate and one of the film.", "interface_dipole_eV": "How far joining raises the film's levels against the substrate's, from where a common vacuum level puts them.", "standard_errors": "Rough allowances for tied endings, a field in a slab, charge in r²SCAN's bands or a semimetal's gap on the k-mesh. They aren't statistical, and leave out the method's own error."}, "search": ["the learned potential PET-MAD, with D3's dispersion, relaxed 32 placings, and has a work of separation of 2.20 J/m² for this one", "CuInO₂ ends, before relaxing and in one cell of its face, in O, CuIn at 0.6 Å, O at 1.1 Å, O at 2.7 Å", "ScPt ends, before relaxing and in one cell of its face, in ScPt, ScPt at 2.3 Å"], "other_endings": [], "bonding": "shortest distance across 1.97 Å (Sc–O, the film's atom first); contacts within 1.17 times their covalent radii and 0.7 Å of both atoms' shortest: Sc–O 6.6 per nm² at 1.97–2.14 Å, Pt–In 5.0 per nm² at 2.72–3.01 Å, Sc–Cu 3.3 per nm² at 2.72–2.79 Å, Pt–Cu 3.3 per nm² at 2.93 Å", "structure": {"cell_A": [[3.299, 0.0, 0.0], [0.0, 18.274, 0.0], [0.0, 0.0, 48.0]], "symbols": "O Cu In O O Cu In O O Cu In O O Cu In O O Cu In O O Cu In O O Cu In O O Cu In O O Cu In O O Cu In O O Cu In O O Cu In O O Cu In O O Cu In O O Cu In O O Cu In O O Cu In O O Cu In O O Cu In O O Cu In O O Cu In O O Cu In O O Cu In O O Cu In O O Cu In O O Cu In O O Cu In O Sc Pt Sc Pt Sc Pt Sc Pt Sc Pt Sc Pt Sc Pt Sc Pt Sc Pt Sc Pt Sc Pt Sc Pt Sc Pt Sc Pt Sc Pt Sc Pt Sc Pt Sc Pt Sc Pt Sc Pt", "substrate_atoms": 108, "positions_from_the_learned_potential_A": [[3.3, 0.64, 6.96], [0.0, 5.0, 7.55], [1.65, 1.77, 7.56], [0.0, 3.21, 7.98], [1.65, 1.6, 9.7], [1.65, 5.95, 10.27], [3.3, 2.92, 10.17], [1.65, 4.2, 10.76], [3.3, 2.47, 12.32], [3.3, 0.73, 12.89], [1.65, 3.78, 12.89], [3.3, 5.08, 13.46], [1.65, 3.36, 15.03], [1.65, 1.62, 15.6], [3.3, 4.67, 15.6], [1.65, 5.98, 16.17], [3.3, 4.26, 17.74], [3.3, 2.52, 18.32], [1.65, 5.56, 18.32], [3.3, 0.78, 18.89], [1.65, 5.15, 20.46], [1.65, 3.41, 21.03], [3.3, 0.37, 21.03], [1.65, 1.67, 21.6], [3.3, 6.04, 23.17], [3.3, 4.3, 23.74], [1.65, 1.26, 23.74], [0.0, 2.57, 24.32], [1.65, 0.82, 25.89], [1.65, 5.25, 26.52], [3.3, 2.28, 26.41], [1.65, 3.51, 27.09], [3.3, 1.75, 28.43], [3.3, 18.22, 28.44], [1.65, 2.82, 29.3], [3.3, 4.26, 29.65], [3.3, 6.73, 6.96], [0.0, 11.1, 7.55], [1.65, 7.86, 7.56], [0.0, 9.3, 7.98], [1.65, 7.69, 9.7], [1.65, 12.05, 10.27], [3.3, 9.02, 10.17], [1.65, 10.3, 10.76], [3.3, 8.56, 12.32], [3.3, 6.82, 12.89], [1.65, 9.87, 12.89], [3.3, 11.17, 13.46], [1.65, 9.46, 15.03], [1.65, 7.72, 15.6], [3.3, 10.76, 15.6], [1.65, 12.07, 16.17], [3.3, 10.35, 17.74], [3.3, 8.61, 18.32], [1.65, 11.65, 18.32], [3.3, 6.87, 18.89], [1.65, 11.24, 20.46], [1.65, 9.5, 21.03], [3.3, 6.46, 21.03], [1.65, 7.76, 21.6], [3.3, 12.14, 23.17], [3.3, 10.4, 23.74], [1.65, 7.35, 23.74], [0.0, 8.66, 24.32], [1.65, 6.96, 25.85], [1.65, 11.29, 26.6], [0.0, 8.32, 26.4], [1.65, 9.54, 27.14], [0.0, 7.59, 28.37], [3.29, 5.85, 28.82], [1.65, 8.64, 29.23], [0.0, 10.0, 29.79], [3.3, 12.82, 6.96], [0.0, 17.19, 7.55], [1.65, 13.95, 7.56], [0.0, 15.39, 7.98], [1.65, 13.78, 9.7], [1.65, 18.14, 10.27], [3.3, 15.11, 10.17], [1.65, 16.39, 10.76], [3.3, 14.65, 12.32], [3.3, 12.91, 12.89], [1.65, 15.96, 12.89], [3.3, 17.27, 13.46], [1.65, 15.55, 15.03], [1.65, 13.81, 15.6], [3.3, 16.85, 15.6], [1.65, 18.16, 16.17], [3.3, 16.44, 17.74], [3.3, 14.7, 18.32], [1.65, 17.75, 18.32], [3.3, 12.96, 18.89], [1.65, 17.33, 20.46], [1.65, 15.59, 21.03], [3.3, 12.55, 21.03], [1.65, 13.85, 21.6], [3.3, 18.23, 23.17], [3.3, 16.49, 23.74], [1.65, 13.44, 23.74], [0.0, 14.75, 24.32], [1.65, 13.05, 25.98], [1.65, 17.38, 26.59], [3.3, 14.38, 26.47], [1.65, 15.56, 27.27], [0.0, 13.79, 29.57], [0.0, 11.87, 29.73], [1.65, 15.38, 29.48], [0.01, 16.8, 29.55], [0.01, 13.87, 41.04], [1.66, 11.58, 40.76], [0.01, 11.59, 38.67], [1.65, 13.87, 38.71], [0.01, 13.88, 36.38], [1.66, 11.59, 36.38], [0.01, 11.58, 34.16], [1.65, 13.85, 34.16], [0.0, 13.81, 31.66], [1.65, 11.63, 32.14], [0.01, 9.3, 41.04], [1.66, 7.02, 40.76], [0.01, 7.02, 38.67], [1.65, 9.3, 38.71], [0.01, 9.31, 36.38], [1.66, 7.03, 36.38], [0.01, 6.97, 33.98], [1.65, 9.24, 34.11], [0.01, 9.42, 31.72], [1.65, 7.02, 31.84], [0.01, 4.73, 41.04], [1.66, 2.45, 40.76], [0.01, 2.45, 38.67], [1.65, 4.73, 38.71], [0.01, 4.74, 36.38], [1.66, 2.46, 36.38], [0.0, 2.35, 34.02], [1.66, 4.67, 33.96], [0.01, 4.61, 31.59], [1.65, 2.03, 31.9], [0.01, 0.17, 41.04], [1.66, 16.15, 40.76], [0.01, 16.16, 38.67], [1.65, 0.16, 38.71], [0.01, 0.17, 36.38], [1.66, 16.16, 36.38], [0.0, 16.14, 34.19], [1.65, 0.07, 34.01], [0.0, 18.02, 31.31], [1.65, 16.0, 32.17]], "relaxed_positions_A": [[3.3, 0.64, 6.96], [0.0, 5.0, 7.55], [1.65, 1.77, 7.56], [0.0, 3.21, 7.98], [1.65, 1.6, 9.7], [1.65, 5.95, 10.27], [3.3, 2.92, 10.17], [1.65, 4.2, 10.76], [3.3, 2.47, 12.32], [3.3, 0.73, 12.89], [1.65, 3.78, 12.89], [3.3, 5.08, 13.46], [1.65, 3.36, 15.03], [1.65, 1.62, 15.6], [3.3, 4.67, 15.6], [1.65, 5.98, 16.17], [3.3, 4.26, 17.74], [3.3, 2.52, 18.32], [1.65, 5.56, 18.32], [3.3, 0.78, 18.89], [1.65, 5.15, 20.46], [1.65, 3.41, 21.03], [3.3, 0.37, 21.03], [1.65, 1.67, 21.6], [3.3, 6.04, 23.17], [3.3, 4.3, 23.74], [1.65, 1.26, 23.74], [0.0, 2.57, 24.32], [1.65, 0.84, 25.89], [1.65, 5.25, 26.53], [3.3, 2.3, 26.41], [1.65, 3.52, 27.1], [3.3, 1.75, 28.43], [3.3, 18.23, 28.53], [1.65, 2.81, 29.33], [3.3, 4.24, 29.67], [3.3, 6.73, 6.96], [0.0, 11.1, 7.55], [1.65, 7.86, 7.56], [0.0, 9.3, 7.98], [1.65, 7.69, 9.7], [1.65, 12.05, 10.27], [3.3, 9.02, 10.17], [1.65, 10.3, 10.76], [3.3, 8.56, 12.32], [3.3, 6.82, 12.89], [1.65, 9.87, 12.89], [3.3, 11.17, 13.46], [1.65, 9.46, 15.03], [1.65, 7.72, 15.6], [3.3, 10.76, 15.6], [1.65, 12.07, 16.17], [3.3, 10.35, 17.74], [3.3, 8.61, 18.32], [1.65, 11.65, 18.32], [3.3, 6.87, 18.89], [1.65, 11.24, 20.46], [1.65, 9.5, 21.03], [3.3, 6.46, 21.03], [1.65, 7.76, 21.6], [3.3, 12.14, 23.17], [3.3, 10.4, 23.74], [1.65, 7.35, 23.74], [0.0, 8.66, 24.32], [1.65, 6.96, 25.85], [1.65, 11.28, 26.6], [0.0, 8.32, 26.41], [1.65, 9.54, 27.14], [0.0, 7.58, 28.38], [3.3, 5.85, 28.88], [1.65, 8.63, 29.25], [0.0, 10.01, 29.79], [3.3, 12.82, 6.96], [0.0, 17.19, 7.55], [1.65, 13.95, 7.56], [0.0, 15.39, 7.98], [1.65, 13.78, 9.7], [1.65, 18.14, 10.27], [3.3, 15.11, 10.17], [1.65, 16.39, 10.76], [3.3, 14.65, 12.32], [3.3, 12.91, 12.89], [1.65, 15.96, 12.89], [3.3, 17.27, 13.46], [1.65, 15.55, 15.03], [1.65, 13.81, 15.6], [3.3, 16.85, 15.6], [1.65, 18.16, 16.17], [3.3, 16.44, 17.74], [3.3, 14.7, 18.32], [1.65, 17.75, 18.32], [3.3, 12.96, 18.89], [1.65, 17.33, 20.46], [1.65, 15.59, 21.03], [3.3, 12.55, 21.03], [1.65, 13.85, 21.6], [3.3, 18.23, 23.17], [3.3, 16.49, 23.74], [1.65, 13.44, 23.74], [0.0, 14.75, 24.32], [1.65, 13.03, 25.98], [1.65, 17.39, 26.58], [3.3, 14.37, 26.48], [1.65, 15.58, 27.26], [0.0, 13.8, 29.56], [0.0, 11.88, 29.7], [1.65, 15.38, 29.46], [0.0, 16.78, 29.57], [0.01, 13.83, 41.06], [1.65, 11.54, 40.78], [0.0, 11.54, 38.69], [1.65, 13.83, 38.73], [0.0, 13.84, 36.4], [1.65, 11.55, 36.4], [0.0, 11.56, 34.17], [1.65, 13.83, 34.17], [0.0, 13.8, 31.63], [1.65, 11.62, 32.11], [0.01, 9.26, 41.06], [1.65, 6.97, 40.78], [0.0, 6.98, 38.69], [1.65, 9.26, 38.73], [0.0, 9.27, 36.4], [1.65, 6.98, 36.4], [0.0, 6.97, 33.97], [1.65, 9.25, 34.14], [0.0, 9.44, 31.7], [1.65, 6.99, 31.78], [0.01, 4.69, 41.06], [1.65, 2.4, 40.78], [0.0, 2.41, 38.69], [1.65, 4.69, 38.73], [0.0, 4.7, 36.4], [1.65, 2.41, 36.4], [0.0, 2.35, 34.06], [1.65, 4.68, 34.01], [0.0, 4.61, 31.61], [1.65, 2.03, 31.94], [0.01, 0.12, 41.06], [1.65, 16.11, 40.78], [0.0, 16.11, 38.69], [1.65, 0.12, 38.73], [0.0, 0.13, 36.4], [1.65, 16.12, 36.4], [0.0, 16.11, 34.2], [1.65, 0.07, 34.1], [0.0, 18.03, 31.31], [1.65, 16.02, 32.17]], "largest_force_eV_per_A": 0.021}, "notes_on_the_results": {"warnings": ["The Fermi level has reached r²SCAN's own conduction band, whose carriers hold it back, so the barriers are less sure. The edges are read just behind the relaxed atoms."]}, "run_times": ["structure search with the learned potential PET-MAD and D3 (148 atoms): 264 s on 16 vCPUs (AMD EPYC).", "r²SCAN+rVV10 potentials and edges of a bulk crystal in our DFT code (4 atoms): 5 s on 16 vCPUs (AMD EPYC).", "HSE06 band edges of a bulk crystal in our DFT code (4 atoms): 9 s on 16 vCPUs (AMD EPYC).", "r²SCAN+rVV10 relaxation of a slab in our DFT code, 3 runs (40 to 148 atoms): 64 to 882 s each on 16 vCPUs (AMD EPYC).", "r²SCAN+rVV10 single point of a slab in our DFT code, 3 runs (40 to 148 atoms): 37 to 459 s each on 16 vCPUs (AMD EPYC)."]}